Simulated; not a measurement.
{"material": "R-3m NaHoS₂(10-14) on I-42d ZnSiAs₂(110)", "family": "junctions of semiconductors and insulators", "design": {"substrate": "ZnSiAs2", "film": "NaHoS2", "fit": 1}, "method": "One abrupt interface between two stoichiometric slabs in vacuum, at 0 K, with the film strained to the substrate. Indices are on the axes of each space group's standard setting. Each crystal was relaxed beforehand in r²SCAN+rVV10 in VASP. The learned potential PET-MAD ranked its faces and endings, and with D3 chose the arrangement, and but for magnetic metals and some other magnets set the film's thinning and inner displacements and each slab's far face, which DFT holds as they are. r²SCAN+rVV10 in our DFT code (PAW, 480 eV, dipole correction) relaxed up to 6 Å on each side of the interface, and the same atoms of each slab alone, for up to three pairs of endings. The values are those of the pair with the highest work of separation less the cost of its two cuts, which is the potential's less what the bare slabs gain in DFT. Band edges are those of the unstrained bulk crystals in HSE06, plus any spin–orbit shift from r²SCAN in VASP, lined up by the atoms' potentials in each slab's middle, and followed to the interface along any field there.", "check_against_measurements": {"summary": "The valence offsets were compared with published measurements on 103 pairs, whatever face was measured, and the conduction offsets on 40, many of them derived from measured gaps. They were 0.91 and 0.93 eV off (root mean square). Half of the valence offsets were within 0.38 eV, but 19 missed by over 1 eV, and the worst by 3.9 eV. Sorted afterwards, those with a face that is said to be made neutral by a partly filled plane, or with a warning of a field, did no better than predicting no change, and those with a gap of over 6 eV were about 1.2 eV off. The work and the dipole are unchecked. About a fifth of the library was added after this comparison: most of its magnets, ordered alloys and semimetals, every crystal of over 24 atoms, and those with Pr, Nd or a noble gas.", "properties": {"valence offset": {"bar": "missed, with a mean error in a change of 0.92 eV, against a bar of 0.35 and 1.76 for predicting no change", "least_change_taken_as_resolved": "0.95 eV"}, "conduction offset": {"bar": "missed, with a mean error in a change of 0.70 eV, against a bar of 0.35 and 1.42 for predicting no change", "least_change_taken_as_resolved": "0.95 eV"}}}, "known_limit": "Where our DFT code holds a lanthanide's 4f shell in the core, it uses pslibrary's PAW files with an added f projector. That projector was set by agreement with VASP, so a repeat in VASP isn't wholly independent. Our DFT code often warns that a k-mesh, which is shifted off Γ, lacks the crystal's symmetry. For 107 bulk crystals with that warning, the HSE06 gaps were within 0.1 eV of VASP's. Its effect on the slabs is untested.", "warnings": ["The 4f electrons of Ho are held in the core, as for a trivalent atom, by pslibrary's PAW files with an added f projector that was set by agreement with VASP.", "Nothing tests how far the two crystals would react in time, or whether this interface could be grown. Other faces, endings or oxygen contents can give very different values."], "substrate": {"formula": "ZnSiAs2", "space_group": "I-42d", "lattice_lengths_A": [5.592, 5.592, 10.902], "face": "(110)", "cells_in_the_ending": 1, "outer_planes_before_relaxing": "ZnSiAs₂, ZnSiAs₂ at 2.0 Å", "on_the_relaxed_bare_face": "each element's outermost atom lies at a depth of 0.0 Å for As, 0.8 Å for Zn and 0.9 Å for Si", "hse06_gap_eV": 1.69, "r2scan_rvv10_gap_without_spin_orbit_coupling_eV": 1.37, "spin_orbit_coupling_included": true, "bare_ionisation_energy_eV": 5.37, "bare_electron_affinity_eV": 3.68}, "film": {"formula": "NaHoS2", "space_group": "R-3m", "lattice_lengths_A": [3.932, 3.932, 19.651], "face": "(10-14)", "cells_in_the_ending": 1, "outer_planes_before_relaxing": "NaHoS₂, NaHoS₂ at 2.9 Å", "on_the_relaxed_bare_face": "each element's outermost atom lies at a depth of 0.0 Å for S, 0.1 Å for Na and 0.3 Å for Ho", "note": "The lattice lengths are the unstrained crystal's, and the bare levels the strained film's.", "hse06_gap_eV": 3.11, "r2scan_rvv10_gap_without_spin_orbit_coupling_eV": 2.61, "spin_orbit_coupling_included": true, "bare_ionisation_energy_eV": 5.8, "bare_electron_affinity_eV": 2.69}, "fit": "4 cells of NaHoS₂(10-14) on 3 of ZnSiAs₂(110), with [1-210] along [1-10], in 129.3 Å² and 256 atoms; the film is strained by +2.6% and +0.5% in the plane and −0.5% along its normal", "values": {"valence_offset_eV": -1.87, "conduction_offset_eV": -0.45, "work_of_separation_J_per_m2": 0.6, "shortest_distance_across_A": 2.26, "interface_dipole_eV": -1.44, "alignment": "staggered (type II), with the lower conduction edge in NaHoS₂ and the higher valence edge in ZnSiAs₂"}, "standard_errors": {}, "definitions": {"valence_offset_eV": "The film's valence edge less the substrate's.", "conduction_offset_eV": "The film's conduction edge less the substrate's.", "work_of_separation_J_per_m2": "The energy to part the interface into two relaxed slabs, with the film still strained.", "shortest_distance_across_A": "The shortest distance between an atom of the substrate and one of the film.", "interface_dipole_eV": "How far joining raises the film's levels against the substrate's, from where a common vacuum level puts them."}, "search": ["the learned potential PET-MAD, with D3's dispersion, relaxed 32 placings, and has a work of separation of 0.64 J/m² for this one", "ZnSiAs₂ ends, before relaxing and in one cell of its face, in ZnSiAs₂, ZnSiAs₂ at 2.0 Å", "NaHoS₂ ends, before relaxing and in one cell of its face, in NaHoS₂, NaHoS₂ at 2.9 Å", "the potential has no spin, and was given Y in place of Ho"], "other_endings": [], "bonding": "shortest distance across 2.26 Å (S–Si, the film's atom first); contacts within 1.17 times their covalent radii and 0.7 Å of both atoms' shortest: S–Si 1.5 per nm² at 2.26 Å, S–Zn 0.8 per nm² at 2.53 Å, Na–As 1.5 per nm² at 2.74–2.81 Å, Ho–As 3.1 per nm² at 2.75–3.13 Å", "structure": {"cell_A": [[4.643, 6.401, 0.0], [-15.559, 6.401, 0.0], [0.0, 0.0, 56.0]], "symbols": "As Zn Si As As Zn Si As As Zn Si As As Zn Si As As Zn Si As As Zn Si As As Zn Si As As Zn Si As As Zn Si As As Zn Si As As Zn Si As As Zn Si As As Zn Si As As Zn Si As As Zn Si As As Zn Si As As Zn Si As As Zn Si As As Zn Si As As Zn Si As As Zn Si As As Zn Si As As Zn Si As As Zn Si As As Zn Si As As Zn Si As As Zn Si As As Zn Si As As Zn Si As As Zn Si As As Zn Si As As Zn Si As As Zn Si As As Zn Si As As Zn Si As As Zn Si As S Na Ho S S Na Ho S S Na Ho S S Na Ho S S Na Ho S S Na Ho S S Na Ho S S Na Ho S S Na Ho S S Na Ho S S Na Ho S S Na Ho S S Na Ho S S Na Ho S S Na Ho S S Na Ho S S Na Ho S S Na Ho S S Na Ho S S Na Ho S S Na Ho S S Na Ho S S Na Ho S S Na Ho S S Na Ho S S Na Ho S S Na Ho S S Na Ho S", "substrate_atoms": 144, "positions_from_the_learned_potential_A": [[-7.45, 10.34, 7.13], [-2.8, 9.41, 7.93], [-5.17, 6.02, 7.95], [-3.1, 7.0, 7.43], [-6.55, 7.2, 9.43], [-6.56, 9.67, 9.37], [-2.06, 6.39, 9.46], [-8.88, 4.02, 9.57], [-3.14, 7.22, 11.42], [-5.44, 6.41, 11.48], [-3.14, 9.58, 11.48], [-7.63, 10.36, 11.5], [-8.91, 3.96, 13.39], [-2.09, 6.4, 13.44], [-6.5, 9.6, 13.44], [-6.53, 7.24, 13.49], [-7.58, 10.44, 15.37], [-7.78, 3.2, 15.42], [-5.46, 6.4, 15.42], [-3.22, 7.16, 15.47], [-6.59, 7.16, 17.35], [-6.5, 9.6, 17.4], [-2.09, 6.4, 17.4], [-8.85, 4.04, 17.45], [-3.16, 7.24, 19.32], [-5.46, 6.4, 19.37], [-7.78, 3.2, 19.37], [-7.64, 10.36, 19.42], [-8.91, 3.96, 21.3], [-2.09, 6.4, 21.35], [-6.5, 9.6, 21.35], [-6.53, 7.24, 21.4], [-7.58, 10.44, 23.28], [-7.78, 3.2, 23.33], [-5.46, 6.4, 23.33], [-3.22, 7.16, 23.38], [-6.61, 7.19, 25.23], [-6.51, 9.63, 25.36], [-2.11, 6.41, 25.33], [-8.87, 4.04, 25.32], [-3.24, 7.26, 27.22], [-5.53, 6.44, 27.26], [-7.81, 3.22, 27.26], [-7.56, 10.36, 27.48], [-8.82, 3.89, 29.24], [-8.59, 6.33, 29.25], [-6.33, 9.38, 29.33], [-6.34, 7.12, 29.37], [1.37, 3.94, 7.13], [-9.53, 9.41, 7.93], [-11.9, 6.02, 7.95], [-9.83, 7.0, 7.43], [-13.29, 7.2, 9.43], [2.26, 3.27, 9.37], [-8.79, 6.39, 9.46], [-10.97, 10.42, 9.57], [-9.87, 7.22, 11.42], [-12.17, 6.41, 11.48], [-9.87, 9.58, 11.48], [1.19, 3.96, 11.5], [-11.0, 10.36, 13.39], [-8.82, 6.4, 13.44], [2.32, 3.2, 13.44], [-13.27, 7.24, 13.49], [1.25, 4.04, 15.37], [-9.87, 9.6, 15.42], [-12.19, 6.4, 15.42], [-9.96, 7.16, 15.47], [-13.32, 7.16, 17.35], [2.32, 3.2, 17.4], [-8.82, 6.4, 17.4], [-10.94, 10.44, 17.45], [-9.9, 7.24, 19.32], [-12.19, 6.4, 19.37], [-9.87, 9.6, 19.37], [1.19, 3.96, 19.42], [-11.0, 10.36, 21.3], [-8.82, 6.4, 21.35], [2.32, 3.2, 21.35], [-13.27, 7.24, 21.4], [1.25, 4.04, 23.28], [-9.87, 9.6, 23.33], [-12.19, 6.4, 23.33], [-9.96, 7.16, 23.38], [-13.31, 7.16, 25.25], [-13.21, 9.6, 25.27], [-8.83, 6.39, 25.32], [-10.91, 10.43, 25.36], [-9.88, 7.21, 27.29], [-12.17, 6.38, 27.26], [-9.77, 9.57, 27.26], [1.19, 3.98, 27.32], [-10.89, 10.21, 29.25], [-10.65, 12.6, 28.8], [-12.98, 9.26, 28.78], [-13.19, 7.13, 29.42], [-5.36, 3.94, 7.13], [-0.71, 3.01, 7.93], [1.56, 6.02, 7.95], [-1.01, 0.6, 7.43], [0.18, 7.2, 9.43], [-4.47, 3.27, 9.37], [-15.52, 6.39, 9.46], [-2.14, 4.02, 9.57], [-1.05, 0.82, 11.42], [1.29, 6.41, 11.48], [-1.05, 3.18, 11.48], [-5.54, 3.96, 11.5], [-2.18, 3.96, 13.39], [-0.0, 0.0, 13.44], [-4.41, 3.2, 13.44], [0.2, 7.24, 13.49], [-5.49, 4.04, 15.37], [-1.05, 3.2, 15.42], [1.28, 6.4, 15.42], [-1.13, 0.76, 15.47], [0.14, 7.16, 17.35], [-4.41, 3.2, 17.4], [-0.0, 0.0, 17.4], [-2.12, 4.04, 17.45], [-1.07, 0.84, 19.32], [1.28, 6.4, 19.37], [-1.05, 3.2, 19.37], [-5.54, 3.96, 19.42], [-2.18, 3.96, 21.3], [-0.0, 0.0, 21.35], [-4.41, 3.2, 21.35], [0.2, 7.24, 21.4], [-5.49, 4.04, 23.28], [-1.05, 3.2, 23.33], [1.28, 6.4, 23.33], [-1.13, 0.76, 23.38], [0.12, 7.17, 25.22], [-4.43, 3.22, 25.33], [-10.9, 12.8, 25.28], [-2.12, 4.04, 25.33], [-1.12, 0.84, 27.18], [1.23, 6.43, 27.22], [-1.06, 3.2, 27.27], [-5.59, 4.01, 27.32], [-2.23, 3.98, 29.13], [-2.11, 6.51, 29.25], [-4.43, 3.09, 29.15], [0.24, 7.19, 29.22], [-12.44, 9.05, 48.87], [-9.53, 9.38, 48.77], [-6.1, 6.89, 48.6], [-8.84, 6.43, 48.7], [-8.58, 3.8, 45.97], [-12.27, 8.91, 45.98], [-8.98, 6.54, 45.98], [-9.36, 9.25, 45.9], [-9.02, 6.58, 43.22], [-6.12, 6.89, 43.15], [-9.43, 9.3, 43.15], [-12.15, 8.81, 43.09], [-11.79, 6.15, 40.44], [-8.89, 6.46, 40.37], [-12.2, 8.86, 40.37], [-5.98, 6.78, 40.3], [-12.24, 8.92, 37.65], [-9.34, 9.23, 37.58], [-6.03, 6.83, 37.58], [-8.75, 6.35, 37.52], [-8.4, 3.66, 34.74], [-12.13, 8.82, 34.93], [-8.82, 6.4, 34.65], [-9.12, 9.11, 34.69], [-9.13, 6.61, 31.89], [-5.64, 6.54, 31.96], [-11.88, 6.25, 32.02], [-12.13, 8.86, 32.28], [-3.5, 7.44, 48.87], [-0.59, 7.78, 48.77], [2.84, 5.29, 48.6], [0.1, 4.83, 48.7], [0.36, 2.2, 45.97], [-3.33, 7.31, 45.98], [-0.04, 4.94, 45.98], [-0.42, 7.65, 45.9], [-0.08, 4.98, 43.22], [2.82, 5.29, 43.15], [-0.49, 7.7, 43.15], [-3.21, 7.21, 43.09], [-2.85, 4.55, 40.44], [0.05, 4.86, 40.37], [-3.26, 7.26, 40.37], [2.96, 5.18, 40.3], [-3.3, 7.32, 37.65], [-0.4, 7.63, 37.58], [2.91, 5.23, 37.58], [0.19, 4.75, 37.52], [0.51, 2.09, 34.9], [-3.11, 7.16, 34.73], [0.15, 4.79, 34.82], [-0.27, 7.54, 34.69], [0.21, 4.74, 32.11], [3.0, 5.2, 32.11], [-2.41, 4.23, 31.96], [-2.84, 6.93, 31.61], [-10.12, 12.25, 48.87], [-11.85, 6.18, 48.77], [-8.43, 3.69, 48.6], [-6.52, 9.63, 48.7], [-6.26, 7.0, 45.97], [-9.94, 12.12, 45.98], [-6.66, 9.74, 45.98], [-11.68, 6.05, 45.9], [-6.7, 9.78, 43.22], [-8.44, 3.69, 43.15], [-11.75, 6.09, 43.15], [-9.83, 12.01, 43.09], [-9.47, 9.35, 40.44], [-6.57, 9.66, 40.37], [-9.88, 12.06, 40.37], [-8.3, 3.58, 40.3], [-9.92, 12.12, 37.65], [-11.66, 6.03, 37.58], [-8.35, 3.63, 37.58], [-6.43, 9.55, 37.52], [-6.08, 6.87, 34.75], [-9.82, 12.01, 34.89], [-6.47, 9.59, 34.81], [-11.49, 5.86, 34.71], [-6.87, 9.95, 31.44], [-8.03, 3.34, 31.89], [-9.58, 9.36, 31.99], [-9.8, 11.98, 32.22], [-5.82, 4.24, 48.87], [-2.91, 4.58, 48.77], [0.51, 2.09, 48.6], [-2.22, 1.63, 48.7], [2.68, 5.4, 45.97], [-5.65, 4.11, 45.98], [-2.37, 1.74, 45.98], [-2.74, 4.45, 45.9], [-2.4, 1.78, 43.22], [0.5, 2.09, 43.15], [-2.81, 4.49, 43.15], [-5.53, 4.01, 43.09], [-0.53, 7.75, 40.44], [-2.27, 1.66, 40.37], [-5.58, 4.06, 40.37], [0.64, 1.98, 40.3], [-5.62, 4.11, 37.65], [-2.72, 4.43, 37.58], [0.59, 2.03, 37.58], [-2.13, 1.55, 37.52], [2.82, 5.29, 34.91], [-5.45, 3.96, 34.89], [-2.18, 1.59, 34.82], [-2.61, 4.33, 34.68], [-2.14, 1.56, 32.15], [0.68, 1.94, 32.07], [-0.15, 7.4, 31.95], [-5.1, 3.73, 31.19]], "relaxed_positions_A": [[-7.45, 10.34, 7.13], [-2.8, 9.41, 7.93], [-5.17, 6.02, 7.95], [-3.1, 7.0, 7.43], [-6.55, 7.2, 9.43], [-6.56, 9.67, 9.37], [-2.06, 6.39, 9.46], [-8.88, 4.02, 9.57], [-3.14, 7.22, 11.42], [-5.44, 6.41, 11.48], [-3.14, 9.58, 11.48], [-7.63, 10.36, 11.5], [-8.91, 3.96, 13.39], [-2.09, 6.4, 13.44], [-6.5, 9.6, 13.44], [-6.53, 7.24, 13.49], [-7.58, 10.44, 15.37], [-7.78, 3.2, 15.42], [-5.46, 6.4, 15.42], [-3.22, 7.16, 15.47], [-6.59, 7.16, 17.35], [-6.5, 9.6, 17.4], [-2.09, 6.4, 17.4], [-8.85, 4.04, 17.45], [-3.16, 7.24, 19.32], [-5.46, 6.4, 19.37], [-7.78, 3.2, 19.37], [-7.64, 10.36, 19.42], [-8.91, 3.96, 21.3], [-2.09, 6.4, 21.35], [-6.5, 9.6, 21.35], [-6.53, 7.24, 21.4], [-7.58, 10.44, 23.28], [-7.78, 3.2, 23.33], [-5.46, 6.4, 23.33], [-3.22, 7.16, 23.38], [-6.61, 7.18, 25.24], [-6.51, 9.62, 25.35], [-2.11, 6.4, 25.33], [-8.86, 4.04, 25.33], [-3.22, 7.25, 27.25], [-5.52, 6.44, 27.28], [-7.8, 3.21, 27.28], [-7.56, 10.36, 27.48], [-8.82, 3.89, 29.27], [-8.55, 6.31, 29.16], [-6.35, 9.4, 29.34], [-6.34, 7.12, 29.4], [1.37, 3.94, 7.13], [-9.53, 9.41, 7.93], [-11.9, 6.02, 7.95], [-9.83, 7.0, 7.43], [-13.29, 7.2, 9.43], [2.26, 3.27, 9.37], [-8.79, 6.39, 9.46], [-10.97, 10.42, 9.57], [-9.87, 7.22, 11.42], [-12.17, 6.41, 11.48], [-9.87, 9.58, 11.48], [1.19, 3.96, 11.5], [-11.0, 10.36, 13.39], [-8.82, 6.4, 13.44], [2.32, 3.2, 13.44], [-13.27, 7.24, 13.49], [1.25, 4.04, 15.37], [-9.87, 9.6, 15.42], [-12.19, 6.4, 15.42], [-9.96, 7.16, 15.47], [-13.32, 7.16, 17.35], [2.32, 3.2, 17.4], [-8.82, 6.4, 17.4], [-10.94, 10.44, 17.45], [-9.9, 7.24, 19.32], [-12.19, 6.4, 19.37], [-9.87, 9.6, 19.37], [1.19, 3.96, 19.42], [-11.0, 10.36, 21.3], [-8.82, 6.4, 21.35], [2.32, 3.2, 21.35], [-13.27, 7.24, 21.4], [1.25, 4.04, 23.28], [-9.87, 9.6, 23.33], [-12.19, 6.4, 23.33], [-9.96, 7.16, 23.38], [-13.32, 7.16, 25.25], [-13.19, 9.59, 25.27], [-8.82, 6.39, 25.3], [-10.91, 10.43, 25.36], [-9.87, 7.21, 27.26], [-12.17, 6.38, 27.25], [-9.77, 9.57, 27.26], [1.21, 3.95, 27.33], [-10.88, 10.17, 29.27], [-10.61, 12.56, 28.79], [-12.96, 9.21, 28.78], [-13.14, 7.08, 29.44], [-5.36, 3.94, 7.13], [-0.71, 3.01, 7.93], [1.56, 6.02, 7.95], [-1.01, 0.6, 7.43], [0.18, 7.2, 9.43], [-4.47, 3.27, 9.37], [-15.52, 6.39, 9.46], [-2.14, 4.02, 9.57], [-1.05, 0.82, 11.42], [1.29, 6.41, 11.48], [-1.05, 3.18, 11.48], [-5.54, 3.96, 11.5], [-2.18, 3.96, 13.39], [0.0, 0.0, 13.44], [-4.41, 3.2, 13.44], [0.2, 7.24, 13.49], [-5.49, 4.04, 15.37], [-1.05, 3.2, 15.42], [1.28, 6.4, 15.42], [-1.13, 0.76, 15.47], [0.14, 7.16, 17.35], [-4.41, 3.2, 17.4], [0.0, 0.0, 17.4], [-2.12, 4.04, 17.45], [-1.07, 0.84, 19.32], [1.28, 6.4, 19.37], [-1.05, 3.2, 19.37], [-5.54, 3.96, 19.42], [-2.18, 3.96, 21.3], [0.0, 0.0, 21.35], [-4.41, 3.2, 21.35], [0.2, 7.24, 21.4], [-5.49, 4.04, 23.28], [-1.05, 3.2, 23.33], [1.28, 6.4, 23.33], [-1.13, 0.76, 23.38], [0.12, 7.17, 25.23], [-4.43, 3.21, 25.35], [-10.91, 12.79, 25.28], [-2.12, 4.03, 25.35], [-1.11, 0.82, 27.2], [1.24, 6.41, 27.22], [-1.05, 3.19, 27.28], [-5.59, 4.01, 27.34], [-2.2, 3.96, 29.15], [-2.06, 6.49, 29.28], [-4.42, 3.08, 29.17], [0.29, 7.17, 29.26], [-12.46, 9.07, 48.86], [-9.55, 9.4, 48.75], [-6.13, 6.92, 48.59], [-8.86, 6.46, 48.69], [-8.6, 3.83, 45.95], [-12.29, 8.94, 45.97], [-9.01, 6.57, 45.97], [-9.38, 9.28, 45.88], [-9.05, 6.6, 43.21], [-6.14, 6.92, 43.14], [-9.45, 9.32, 43.14], [-12.18, 8.84, 43.08], [-11.82, 6.17, 40.43], [-8.91, 6.49, 40.36], [-12.22, 8.89, 40.36], [-6.01, 6.8, 40.29], [-12.27, 8.94, 37.64], [-9.36, 9.26, 37.57], [-6.06, 6.86, 37.57], [-8.78, 6.37, 37.51], [-8.43, 3.68, 34.77], [-12.15, 8.84, 34.93], [-8.85, 6.43, 34.64], [-9.12, 9.13, 34.69], [-9.14, 6.63, 31.95], [-5.64, 6.55, 31.99], [-11.87, 6.26, 32.05], [-12.12, 8.85, 32.29], [-3.52, 7.47, 48.86], [-0.61, 7.8, 48.75], [2.81, 5.32, 48.59], [0.08, 4.86, 48.69], [0.34, 2.23, 45.95], [-3.35, 7.34, 45.97], [-0.07, 4.97, 45.97], [-0.44, 7.68, 45.88], [-0.11, 5.0, 43.21], [2.8, 5.32, 43.14], [-0.51, 7.72, 43.14], [-3.24, 7.24, 43.08], [-2.88, 4.57, 40.43], [0.03, 4.89, 40.36], [-3.28, 7.29, 40.36], [2.93, 5.2, 40.29], [-3.33, 7.34, 37.64], [-0.42, 7.66, 37.57], [2.88, 5.26, 37.57], [0.16, 4.77, 37.51], [0.49, 2.11, 34.92], [-3.12, 7.17, 34.71], [0.14, 4.8, 34.82], [-0.27, 7.55, 34.69], [0.19, 4.76, 32.14], [3.0, 5.21, 32.08], [-2.4, 4.25, 31.97], [-2.82, 6.93, 31.66], [-10.14, 12.27, 48.86], [-11.87, 6.2, 48.75], [-8.45, 3.72, 48.59], [-6.54, 9.66, 48.69], [-6.28, 7.03, 45.95], [-9.97, 12.14, 45.97], [-6.69, 9.77, 45.97], [-11.71, 6.08, 45.88], [-6.73, 9.8, 43.21], [-8.46, 3.72, 43.14], [-11.77, 6.12, 43.14], [-9.85, 12.04, 43.08], [-9.5, 9.37, 40.43], [-6.59, 9.69, 40.36], [-9.9, 12.09, 40.36], [-8.33, 3.6, 40.29], [-9.95, 12.14, 37.64], [-11.69, 6.06, 37.57], [-8.38, 3.66, 37.57], [-6.46, 9.57, 37.51], [-6.11, 6.89, 34.78], [-9.84, 12.03, 34.89], [-6.49, 9.61, 34.82], [-11.5, 5.86, 34.72], [-6.89, 9.96, 31.46], [-8.02, 3.35, 31.9], [-9.59, 9.36, 32.0], [-9.79, 11.98, 32.23], [-5.85, 4.27, 48.86], [-2.93, 4.6, 48.75], [0.49, 2.12, 48.59], [-2.24, 1.66, 48.69], [2.66, 5.43, 45.95], [-5.67, 4.14, 45.97], [-2.39, 1.77, 45.97], [-2.76, 4.48, 45.88], [-2.43, 1.8, 43.21], [0.48, 2.12, 43.14], [-2.83, 4.52, 43.14], [-5.56, 4.04, 43.08], [-0.56, 7.77, 40.43], [-2.3, 1.69, 40.36], [-5.61, 4.09, 40.36], [0.61, 2.0, 40.29], [-5.65, 4.14, 37.64], [-2.75, 4.46, 37.57], [0.56, 2.06, 37.57], [-2.16, 1.57, 37.51], [2.8, 5.31, 34.92], [-5.46, 3.96, 34.86], [-2.19, 1.61, 34.81], [-2.61, 4.34, 34.68], [-2.14, 1.58, 32.18], [0.67, 1.95, 32.05], [-0.15, 7.41, 31.96], [-5.08, 3.72, 31.23]], "largest_force_eV_per_A": 0.027}, "run_times": ["structure search with the learned potential PET-MAD and D3 (256 atoms): 550 s on 16 vCPUs (AMD EPYC).", "r²SCAN+rVV10 potentials and edges of a bulk crystal in our DFT code, 2 runs (4 to 8 atoms): 4 to 8 s each on 16 vCPUs (AMD EPYC).", "HSE06 band edges of a bulk crystal in our DFT code (8 atoms): 18 s on 16 vCPUs (Intel Xeon).", "HSE06 band edges of a bulk crystal in our DFT code (4 atoms): 23 s on 16 vCPUs (Intel Xeon).", "r²SCAN+rVV10 relaxation of a slab in our DFT code, 3 runs (112 to 256 atoms): 120 to 2,240 s each on 16 vCPUs (AMD EPYC, Intel Xeon).", "r²SCAN+rVV10 single point of a slab in our DFT code (256 atoms): 346 s on 60 vCPUs (Intel Xeon).", "r²SCAN+rVV10 single point of a slab in our DFT code, 2 runs (112 to 144 atoms): 159 to 301 s each on 16 vCPUs (Intel Xeon)."]}